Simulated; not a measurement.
{"formula": "Lu5Y3O12", "space_group": "I2_12_12_1", "property": "effective masses", "method": {"name": "r²SCAN without spin–orbit coupling or phonons, as the bare bands' conductivity masses, averaged over each edge's carriers at 300 K", "program": "The DFT code and BoltzTraP2 26.3.1", "known_error": "We have no test on bands as narrow as its holes', whose masses depend strongly on the functional, and whose real carriers often hop as small polarons, while in our tests the electrons' masses of 12 semiconductors were 8% off HSE06's."}, "notes": ["A carrier's mass is the harmonic mean over directions.", "The distance to the next band is the least at one k-point, among the states within 0.1 eV of the edge.", "r²SCAN puts lutetium's filled 4f level too high, so it may form the valence top here or mix into it, where a real crystal's doesn't.", "The remaining notes are on the crystal's structure and ground state.", "The gap in r²SCAN is typically 20 to 30% too narrow, by our tests."], "values": {"electron_mass_mₑ": 0.5, "electron_masses_by_direction_mₑ": {"along c": 0.49, "along a": 0.5, "along b": 0.5}, "electron_density_of_states_mass_mₑ": 0.49, "effective_density_of_conduction_states_at_300_K_per_cm3": 8.5e+18, "conduction_bottom_at": "Γ", "distance_to_the_next_conduction_band_eV": 0.62, "hole_mass_mₑ": 4.4, "hole_masses_by_direction_mₑ": {"along a": 3.8, "along c": 4.1, "along b": 5.7}, "hole_density_of_states_mass_mₑ": 7.1, "effective_density_of_valence_states_at_300_K_per_cm3": 4.7e+20, "valence_top_at": "Γ", "distance_to_the_next_valence_band_eV": 0.01}, "structure": {"cell": {"a": 10.451, "b": 10.452, "c": 10.448}, "sites": [["Lu", "4a", 0.2169, 0, 0.25], ["Lu", "4a", 0.7183, 0, 0.25], ["Lu", "4b", 0.25, 0.7181, 0], ["Lu", "4c", 0, 0.25, 0.2828], ["Lu", "4c", 0, 0.25, 0.7809], ["Y", "4b", 0.25, 0.2187, 0], ["Y", "8d", -0.0003, 0.4983, 0.501], ["O", "8d", 0.0966, 0.141, 0.1317], ["O", "8d", 0.1002, 0.3556, 0.6301], ["O", "8d", 0.1302, 0.0993, 0.8552], ["O", "8d", 0.1306, 0.4003, 0.357], ["O", "8d", 0.1412, 0.3717, 0.8986], ["O", "8d", 0.1436, 0.1307, 0.4006]], "relaxed_in": "r²SCAN", "starting_structure": "a guess, made by putting other elements into another crystal's structure, and relaxing or resizing it with learned potentials"}, "ground_state": {"method": "r²SCAN", "program": "dft", "energy_above_hull_meV_per_atom": 2, "magnetic_order": "none"}, "run_times": {"this_property": ["r²SCAN single point with band energies, 7 runs (40 atoms, 3×3×3 k-mesh): from 35 s (bands at 24 k-points) to 2.5 min (bands at 160 k-points) on 16 vCPUs (AMD EPYC), summing to 13 min.", "r²SCAN single point with band energies (40 atoms, 3×3×3 k-mesh, bands at 1 k-point): 46 s on 4 vCPUs (AMD EPYC).", "BoltzTraP2, band interpolation and Boltzmann transport (40 atoms, 13 bands, 299 irreducible k-points): 4 s on 4 vCPUs (Intel Xeon).", "Together these used 3.6 vCPU-hours."]}}